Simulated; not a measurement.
{"property": "local vibrational modes of a defect", "host": "rutile SnO₂", "formula": "SnO2", "defect": "C on a site of O", "symbol": "C_O", "charge": "+2", "space_group_of_the_host": "P4_2/mnm", "series": ["Local modes of an atom on a site of O in rutile SnO₂", "Local modes of C_O in rutile SnO₂, by charge", "Local modes of C_O(+2) across hosts"], "method": "Every value is calculated by DFT, and not measured, in the plane-wave PAW program VASP 6.6.1, and is in the meta-GGA r²SCAN unless it's under another method's name. The cell has 72 sites, on the lattice of r²SCAN in our DFT code, with one mean-value k-point, a cutoff of 500 eV and the PAW files C_GW_new, O_GW_new and Sn_d. Its charge has a uniform background, and its forces no correction for that. Each run began with a rough one in PBEsol, from neutral atoms, whose mismatch in charge can set off a BRMIX warning there. The form and spin that it starts from were the lowest at this charge in HSE06, in a search of many sites, shapes and spins in our DFT code, on an earlier build, in which this charge is stable for some Fermi levels. That leaves out states whose carrier spreads into the host's bands. Such a search misses a lower form in about 4% of cases. r²SCAN relaxed that start, and moved the light atom (C#1) by ±0.02 Å along three axes. The other force constants began as the perfect supercell's in r²SCAN, with guessed springs for new bonds. Those that a local mode needs were then calculated, by further moves along it, until at least 95% of it lay along calculated moves. That analysis is by our own code. To compare methods, the screened hybrid HSE06 and the GGAs PBEsol and RPBE were each set to relax the defect in that cell, and to move it there along the highest of those modes, up to three (only the highest of a degenerate set), allowing for a small change in their shape. All keep that one lattice. Each method's own would change its values. There is no dispersion term, spin–orbit coupling, temperature or zero-point expansion of the lattice.", "lab_check": "For modes of heavier atoms, r²SCAN passed a check against 45 measured lines in semiconductors, with none in an oxide. It found no mode for one. Its harmonic values of the rest were 2.0% off on average and 9% at worst, and its changes between defects in one host were 8% off, with the right sign in 269 of the 270 that were over 3%. HSE06 was about 2% off, and PBEsol and RPBE 3 to 4% too low. Over both H and heavier atoms, 45 isotope shifts were 4.6% off. Most of the measured lines were read in abstracts, reviews and tables, and no mode in a gap of the host's bands was among them.", "known_error": "In 95 defects in oxides, nitrides and other crystals with wide gaps, a cell of about twice this size changed local modes by 0.5% on average and 2.6% at most, but for one that relaxed otherwise. A 2×2×2 k-mesh changed those of about 120 defects by 0.2% on average and 3% at most. Harder PAW files at 950 eV changed 115 defects' modes by 0.5% on average and 7% at most. Moving every atom changed three defects' by at most 0.2%. A mode near a band's edge can count as local in one cell and not in another, and one can be missed if it's weakly localised, above all in a gap, or if it lies mostly on a displaced neighbour. Under 1,000 cm⁻¹ HSE06's values, which come from its forces, are now and then rough. ", "definitions": "A local mode here lies outside the perfect crystal's phonon bands (over 1% above their top, or in a gap and 2.5% clear of them), and has at least 30% of its kinetic energy on the light atoms and their neighbours. The defect's other atoms may have modes of their own, which are given apart, and only where they were calculated and lie over 2% above the bands. The point group is that of the atoms within about 3 Å of the defect, to 0.05 Å. Modes that it makes degenerate are given as one, at their mean, since the cell's shape and its k-points can split them, and can lower the point group too. Wavenumbers are harmonic unless they're called anharmonic, and are for each element's commonest isotope. Whether a mode shows in infrared absorption or Raman scattering isn't calculated. A light atom's force constants and own wavenumbers are with every other atom held, along its three principal axes, and aren't lines of a spectrum. Its quartiles are those of the wavenumbers among which its kinetic energy along that axis is shared once all atoms move. Inside the host's bands these are rough, since they rest mostly on the perfect crystal's force constants, and are no sharp lines. A small v is a vacancy.", "notes": ["The perfect host's force constants were calculated with the PAW file Sn_d_GW in place of Sn_d."], "structure_in_r²SCAN": {"shape": "One C lies between the sites, with 2 O at 1.27 to 1.31 Å and 1 Sn at 2.10 Å. A 3-fold site of O is empty, 2.98 Å from the C. Of the host's other atoms, these have drawn together: Sn–Sn from 3.73 to 2.98 Å. Of the host's other atoms, these have drawn apart: O–Sn from 2.07 to 2.90 Å and O–Sn from 2.06 to 2.99 Å.", "point_group": "C1", "atoms_Å": {"C#1": "0.000 0.000 0.000", "O#2": "0.581 -1.075 -0.359", "O#3": "0.361 0.632 1.085", "Sn#4": "-1.829 0.636 -0.814"}, "largest_force_left_eV/Å": 0.007}, "electrons_in_r²SCAN": {"net_spin_μB": 0, "least_gap_within_one_spin_at_the_k_point_eV": 2.42, "energies_of_other_net_spins_above_it_unrelaxed_eV": {"2 μB": 2.54}}, "top_of_the_host's_phonon_bands_in_r²SCAN": "774 cm⁻¹, from the force constants of a perfect cell of 120 sites. Those lack the long-range field of the longest longitudinal optical waves, which may lie higher, or in a gap. Without that field a gap among the optical bands can also close, and a mode in it then isn't listed.", "local_modes": [{"r²SCAN_wavenumber_cm⁻¹": 1389, "degeneracy": 1, "lies": "79% above the host's phonon bands", "motion": "It mainly stretches O#2–C#1.", "shares_of_its_kinetic_energy": {"C#1": 0.65, "O#2": 0.34}, "moves_for_a_longest_of_1": {"C#1": "-0.59 0.80 0.12", "O#2": "0.32 -0.53 -0.13"}, "changes_of_bonds_with_those_moves": {"C#1–O#2": 1.6, "C#1–O#3": -0.29, "C#1–Sn#4": -0.72}, "direction_of_C#1's_move": "83° from the c axis", "isotopes_in_r²SCAN": [{"change": "¹³C in place of ¹²C at C#1", "wavenumber_cm⁻¹": 1354, "shift_cm⁻¹": -35.0}, {"change": "¹⁸O in place of ¹⁶O at O#2", "wavenumber_cm⁻¹": 1363, "shift_cm⁻¹": -26.2}], "by_method_cm⁻¹": {"r²SCAN": 1389, "HSE06": 1451, "PBEsol": 1376, "RPBE": 1362}, "methods'_range_as_%_of_their_mean": 6.4}, {"r²SCAN_wavenumber_cm⁻¹": 1260, "degeneracy": 1, "lies": "63% above the host's phonon bands", "motion": "It mainly stretches O#3–C#1.", "shares_of_its_kinetic_energy": {"C#1": 0.65, "O#3": 0.34}, "moves_for_a_longest_of_1": {"C#1": "-0.46 -0.27 -0.85", "O#2": "0.04 -0.02 0.07", "O#3": "0.26 0.24 0.52"}, "changes_of_bonds_with_those_moves": {"C#1–O#2": -0.24, "C#1–O#3": 1.57, "C#1–Sn#4": -0.66}, "direction_of_C#1's_move": "32° from the c axis", "isotopes_in_r²SCAN": [{"change": "¹³C in place of ¹²C at C#1", "wavenumber_cm⁻¹": 1228, "shift_cm⁻¹": -31.7}, {"change": "¹⁸O in place of ¹⁶O at O#3", "wavenumber_cm⁻¹": 1236, "shift_cm⁻¹": -23.3}], "by_method_cm⁻¹": {"r²SCAN": 1260, "HSE06": 1317, "PBEsol": 1246, "RPBE": 1235}, "methods'_range_as_%_of_their_mean": 6.5}, {"r²SCAN_wavenumber_cm⁻¹": 786, "degeneracy": 1, "lies": "2% above the host's phonon bands, but so near them that the longest longitudinal optical waves, which the cell lacks, may reach it", "motion": "It mainly stretches Sn#4–C#1.", "shares_of_its_kinetic_energy": {"O#2": 0.37, "O#3": 0.34, "C#1": 0.21}, "moves_for_a_longest_of_1": {"C#1": "0.62 -0.40 0.45", "O#2": "0.07 -0.66 -0.75", "O#3": "-0.04 0.78 0.55", "Sn#4": "-0.05 0.02 -0.02"}, "changes_of_bonds_with_those_moves": {"C#1–O#2": 0.31, "C#1–O#3": 0.47, "C#1–Sn#4": 0.89}, "direction_of_C#1's_move": "59° from the c axis", "isotopes_in_r²SCAN": [{"change": "¹³C in place of ¹²C at C#1", "no_value": "It then mixes with other modes, or no longer counts as local."}], "by_method_cm⁻¹": {"r²SCAN": 786, "HSE06": 800, "PBEsol": 764, "RPBE": 769}, "methods'_range_as_%_of_their_mean": 4.6}], "light_atoms_in_r²SCAN": [{"atom": "C#1", "neighbours_Å": {"O#2": 1.273, "O#3": 1.306, "Sn#4": 2.101}, "principal_axes": [{"axis": "0.63 -0.78 -0.06", "force_constant_eV/Å²": 60.2, "own_wavenumber_cm⁻¹": 1168, "quartiles_cm⁻¹": [790, 1390, 1390]}, {"axis": "0.43 0.28 0.86", "force_constant_eV/Å²": 49.0, "own_wavenumber_cm⁻¹": 1054, "quartiles_cm⁻¹": [510, 1260, 1260]}, {"axis": "0.65 0.56 -0.51", "force_constant_eV/Å²": 12.9, "own_wavenumber_cm⁻¹": 541, "quartiles_cm⁻¹": [370, 600, 640]}]}], "bonds_by_method_Å": {"mean from C#1 to O#2 and O#3": {"r²SCAN": 1.29, "HSE06": 1.281, "PBEsol": 1.292, "RPBE": 1.297}}, "host_crystal": {"primitive_cell_Å": ["0.0000 0.0000 3.2007", "4.7596 0.0000 0.0000", "0.0000 4.7596 0.0000"], "supercell_matrices": {"72 sites": [[-3, 0, 0], [1, -2, 0], [0, 1, 2]]}}, "run_times": ["r²SCAN relaxation, force constants and local modes, in VASP, in the small cell (72 atoms): 4,424 s on 16 vCPUs (AMD EPYC).", "HSE06 relaxation and displacements, in VASP, in the small cell (72 atoms): 2,797 s on 32 vCPUs (AMD EPYC).", "PBEsol relaxation and displacements, in VASP, in the small cell (72 atoms): 452 s on 16 vCPUs (AMD EPYC).", "RPBE relaxation and displacements, in VASP, in the small cell (72 atoms): 679 s on 16 vCPUs (AMD EPYC).", "r²SCAN single point at another spin, in VASP, in the small cell (72 atoms): 236 s on 16 vCPUs (Intel Xeon)."]}